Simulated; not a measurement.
{"series": "Paramagnetic pairs with N on a site of O in β-Ga₂O₃, at the charge -1", "what_changes": "its partner (a small v is a vacancy)", "about": "These values are gathered from the members' own records, and the series may have further members that aren't given here. A pair of members is compared in the methods that have both. The methods disagree on it if two put it in opposite orders, each by more than any stated margin, and it's otherwise too close to tell if one is within that margin. Signs are counted likewise. A percentage is null where the mean size is within the margin. Agreement between methods doesn't show that they're right.", "quantities": [{"quantity": "the principal hyperfine coupling of ⁶⁹Ga, for the shell and along the axis where it's largest in HSE06, in MHz", "methods_and_checks": ["These are calculated by DFT in VASP, in HSE06, a dielectric-dependent PBE0, r²SCAN and PBEsol, all at HSE06's static structure, with no spin–orbit coupling. Even in the hybrids, a small isotropic part can be off by tens of per cent or more for that reason, as each record's tests on radicals show. Each cell has one k-point. For the same spin density a coupling goes as 1/S. Against measured couplings, HSE06's median error in size was 7% for nuclei other than transition-metal guests' own, which passed our check, and 39% for those, which missed it: d³ and d⁵ ions were too small, and the d⁷ and d⁸ ions of Co, Ni and Cu too large."], "members": [{"member": "N_O, S = 1/2", "note": "on site 3 of O's 3 kinds (3 Ga at a mean 1.87 Å in the crystal) and site 3 of O's 3 kinds (3 Ga at a mean 1.87 Å in the crystal); never the lowest charge", "HSE06": -87.1, "DD-PBE0": -87.8, "r²SCAN": -93.2, "PBEsol": -80.0}, {"member": "v_Ga, S = 1/2", "note": "on site 1 of Ga's 2 kinds (4 O at a mean 1.84 Å in the crystal) and site 3 of O's 3 kinds (3 Ga at a mean 1.87 Å in the crystal); never the lowest charge", "HSE06": -118.0, "DD-PBE0": -119.0, "r²SCAN": -131.0, "PBEsol": -102.0}], "agreement": {"margin": 1.0, "all methods": {"on_each_member's_sign": {"agree": 2, "disagree": 0}, "on_each_pair's_order": {"agree": 1, "disagree": 0}}, "DD-PBE0 against HSE06": {"on_each_member's_sign": {"agree": 2, "disagree": 0}, "on_each_pair's_order": {"agree": 1, "disagree": 0}, "mean_difference": -0.85, "mean_absolute_difference_as_percent_of_the_mean_size": 0.8, "mean_absolute_difference_in_changes_between_members_as_percent_of_their_mean_size": 1.0}, "r²SCAN against HSE06": {"on_each_member's_sign": {"agree": 2, "disagree": 0}, "on_each_pair's_order": {"agree": 1, "disagree": 0}, "mean_difference": -9.55, "mean_absolute_difference_as_percent_of_the_mean_size": 9.3, "mean_absolute_difference_in_changes_between_members_as_percent_of_their_mean_size": 22.3}, "PBEsol against HSE06": {"on_each_member's_sign": {"agree": 2, "disagree": 0}, "on_each_pair's_order": {"agree": 1, "disagree": 0}, "mean_difference": 11.5, "mean_absolute_difference_as_percent_of_the_mean_size": 11.3, "mean_absolute_difference_in_changes_between_members_as_percent_of_their_mean_size": 28.8}}}, {"quantity": "the principal hyperfine coupling of ¹⁷O, for the shell and along the axis where it's largest in HSE06, in MHz", "methods_and_checks": ["These are calculated by DFT in VASP, in HSE06, a dielectric-dependent PBE0, r²SCAN and PBEsol, all at HSE06's static structure, with no spin–orbit coupling. Even in the hybrids, a small isotropic part can be off by tens of per cent or more for that reason, as each record's tests on radicals show. Each cell has one k-point. For the same spin density a coupling goes as 1/S. Against measured couplings, HSE06's median error in size was 7% for nuclei other than transition-metal guests' own, which passed our check, and 39% for those, which missed it: d³ and d⁵ ions were too small, and the d⁷ and d⁸ ions of Co, Ni and Cu too large."], "members": [{"member": "N_O, S = 1/2", "note": "on site 3 of O's 3 kinds (3 Ga at a mean 1.87 Å in the crystal) and site 3 of O's 3 kinds (3 Ga at a mean 1.87 Å in the crystal); never the lowest charge", "HSE06": 4.92, "DD-PBE0": 5.06, "r²SCAN": 4.62, "PBEsol": 3.43}, {"member": "v_Ga, S = 1/2", "note": "on site 1 of Ga's 2 kinds (4 O at a mean 1.84 Å in the crystal) and site 3 of O's 3 kinds (3 Ga at a mean 1.87 Å in the crystal); never the lowest charge", "HSE06": -116.0, "DD-PBE0": -116.0, "r²SCAN": -125.0, "PBEsol": -99.8}], "agreement": {"margin": 1.0, "all methods": {"on_each_member's_sign": {"agree": 2, "disagree": 0}, "on_each_pair's_order": {"agree": 1, "disagree": 0}}, "DD-PBE0 against HSE06": {"on_each_member's_sign": {"agree": 2, "disagree": 0}, "on_each_pair's_order": {"agree": 1, "disagree": 0}, "mean_difference": 0.07, "mean_absolute_difference_as_percent_of_the_mean_size": 0.1, "mean_absolute_difference_in_changes_between_members_as_percent_of_their_mean_size": 0.1}, "r²SCAN against HSE06": {"on_each_member's_sign": {"agree": 2, "disagree": 0}, "on_each_pair's_order": {"agree": 1, "disagree": 0}, "mean_difference": -4.65, "mean_absolute_difference_as_percent_of_the_mean_size": 7.7, "mean_absolute_difference_in_changes_between_members_as_percent_of_their_mean_size": 7.2}, "PBEsol against HSE06": {"on_each_member's_sign": {"agree": 2, "disagree": 0}, "on_each_pair's_order": {"agree": 1, "disagree": 0}, "mean_difference": 7.36, "mean_absolute_difference_as_percent_of_the_mean_size": 14.6, "mean_absolute_difference_in_changes_between_members_as_percent_of_their_mean_size": 14.6}}}]}